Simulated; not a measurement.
{"formula": "Ga2(SeO3)3", "space_group": "P6_3/m", "property": "elastic stiffness", "method": {"name": "r²SCAN, from the stresses under strains of about 1% with the atoms relaxed, at 0 K", "program": "dft", "known_error": "In our tests of r²SCAN on semiconductors and insulators without moments, the bulk modulus was typically 6% from the measured one (167 crystals), and the shear modulus 4%, mostly too high (57)."}, "notes": ["The constants are the independent ones, in Voigt's notation, with x along a and y in the plane of a and b.", "The first three moduli are a polycrystal's, as Hill's means of Reuss's and Voigt's bounds, and they give the sound speeds and the Debye temperature. The hydrostatic bulk modulus is a single crystal's, in the limit of zero pressure. The minimum conductivity is Cahill's estimate of what vibrations alone would carry in the same solid fully disordered, at high temperature, and isn't the crystal's.", "An elastically stable crystal can still have unstable vibrations.", "The remaining notes are on the crystal's structure and ground state.", "The gap in r²SCAN is typically 20 to 30% too narrow, by our tests."], "structure": {"cell": {"a": 8.782, "c": 7.409}, "sites": [["Ga", "4f", "1/3", "2/3", 0.0577], ["Se", "6h", 0.513, 0.0477, 0.25], ["O", "6h", 0.1598, 0.6569, 0.25], ["O", "12i", 0.141, 0.4824, 0.576]], "relaxed_in": "r²SCAN", "starting_structure": "a guess, made by putting other elements into another crystal's structure, and relaxing or resizing it with learned potentials"}, "values": {"bulk_modulus_GPa": 50.5, "shear_modulus_GPa": 23.5, "young_modulus_GPa": 61.0, "poisson_ratio": 0.3, "elastically_stable": true, "elastic_constants_GPa": {"C11": 69.7, "C12": 41.9, "C13": 24.2, "C33": 145, "C44": 26.1}, "density_g_per_cm3": 3.49, "hydrostatic_bulk_modulus_GPa": 49.2, "bulk_modulus_bounds_GPa": [49.2, 51.7], "shear_modulus_bounds_GPa": [20.8, 26.2], "universal_anisotropy_index": 1.4, "bulk_over_shear_modulus": 2.15, "young_moduli_along_x_y_z_GPa": [43.8, 43.8, 135], "linear_compressibilities_along_x_y_z_per_TPa": [8.05, 8.05, 4.2], "longitudinal_sound_speed_km_per_s": 4.84, "transverse_sound_speed_km_per_s": 2.59, "mean_sound_speed_km_per_s": 2.9, "debye_temperature_K": 331, "minimum_lattice_thermal_conductivity_W_per_m_K": 0.82}, "ground_state": {"method": "r²SCAN", "program": "dft", "energy_above_hull_meV_per_atom": 0, "magnetic_order": "none"}, "run_times": {"this_property": ["r²SCAN relaxation in a fixed cell for the elastic constants, 5 runs (28 atoms, 4×4×4 k-mesh): from 13 s (2 steps) to 74 s (5 steps) on 16 vCPUs (AMD EPYC), summing to 3.5 min."]}}